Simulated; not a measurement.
{"series": "Thermal ALD on HfSi(210) with Si3H8", "what_changes": "the metal's precursor", "about": "These values are gathered from the members' own records, and the series may have further members that aren't given here. A pair of members is compared in the methods that have both. The methods disagree on it if two put it in opposite orders, each by more than any stated margin, and it's otherwise too close to tell if one is within that margin. Signs are counted likewise. A percentage is null where the mean size is within the margin. Agreement between methods doesn't show that they're right.", "quantities": [{"quantity": "the lowest temperature at which one dose of the precursor by itself leaves a C atom a nm² in broken ligands, in K", "methods_and_checks": ["Our own mean-field simulations of thermal ALD on one face of the film, every 25 °C from 50 to 650 °C, with rate constants from plane-wave DFT: rev-vdW-DF2's structures and vibrations, and each functional's single points. Doses are 10 Pa of the precursor for 2 s and 100 Pa of each co-reactant for 10 s. optB88-vdW is close kin to rev-vdW-DF2, and RPBE has no dispersion, which can give a molecule a false barrier to landing. The model has only the film's own surface and buries free carbon only where a quantity says so, so it can miss the decomposition that ends a real window. It assumes that by-products never return, so that an uphill cycle can run, that a dose of Si or B limits itself, and that just one layer of a compound film can react in a cycle, and mixes freely. It also assumes that H and a co-reactant's own species don't crowd the precursor's, though in DFT's layers they do. Many windows rest on that, so a note gives rev-vdW-DF2's value with shared crowding where it differs. Each cycle has its own list of steps, whose choice can change a carbon-bearing precursor's growth hundreds of times, and decide whether there is any. A full layer can jam, since a step's products need their whole size in it, which can give a false lack of growth. Growth can be very sensitive to those sizes: making one residue 7% smaller cut one cycle's a hundredfold, and giving fragments that differ only in H their own sizes, in place of one, moved some onsets by over 200 K, in several functionals alike. Growth counts as the film's where it's near its composition, the precursor doesn't go on depositing with its residues, and no one foreign solid stays favoured, with over one atom a nm² of its foreign elements on the face, through all the doses (in unlimited growth, the precursor's) of the last cycle, or of most of the last ones where they swing. One usually is after some dose, so a real film may be impure. Growth doesn't count as self-limited where a longer dose of the precursor, or of a co-reactant with Al or Zn, was found to raise the deposit steeply, to several layers. All four functionals put every checked deposition from a halide, a carbonyl or RuO4 too far uphill, by about half of its enthalpy's mean size, so a lack of growth, or etching, may be false even where they agree. This model missed our pass mark against published processes (70% of each outcome right, and temperatures within 50 K, better than guessing their median and 75% in order). So did an earlier version, whose cases guided its changes. It ran at its own doses, on flat faces, and is fitted to no case, but wasn't built blind to any. Growth counted, self-limited or not, at any temperature that the paper tried, unless one foreign solid stayed favoured. The figures are rev-vdW-DF2's. Its new cases are too few for a pass. Of 6 processes that grew the metal, it grew it in 3, but all of those are just old cases with one more dose. In 6 that grew an oxide or a nitride, it grew no metal, but nothing else either. For 7 precursors, its temperatures of decomposition were a mean 219 K from the published ones (42% of the absolute temperature; +162 K with its sign), or 120 K (23%; +40 K) if their carbon can become graphite, against 85 K for guessing their median. Many of the published ones are only upper bounds, and one is disputed. On the old cases, which are no test of the changes, it grew the metal in 19 of the 24 that did (RPBE in 4, and rev-vdW-DF2 in 2 if every adsorbate crowds every other), and wrongly in 3 of the 11 that didn't. It was off by 78 K (16%; +58 K) in 18 lowest reported temperatures of growth, against 47 K for guessing, and by 267 K (50%; +255 K) in 8 of decomposition, or 126 K (24%; +37 K) with graphite, against 86 K. Temperatures outside 50 to 650 °C count as those ends, and without graphite 9 of the 15 precursors didn't decompose below 650 °C. Most of the processes that grew the metal burn the ligands of Ru, Rh or Ir, and none confirms the model's growth from a chloride, or of a silicide or an aluminide. The model also missed our pass mark on published processes for Co, Cu, Ni, Pt, W and four nitrides, with no silicide or aluminide among them. They were listed beforehand, but the model was then changed after runs on closely related cycles, and a few weren't calculated. In rev-vdW-DF2 it grew the metal in 13 of 15 that did (7 if every adsorbate crowds every other, and 4 in RPBE), though two of those were only a Cu precursor's own decomposition. The count stayed at 13 until more of nitrogen's steps were added, which made it 14, but that came after these results had been seen, so the gain is no test. It grew the metal in just 2 of 12 more that had been set aside as poorer tests. It grew a conducting nitride in 2 of 10 that did, and only from 450 °C. Of 28 that gave an oxide, another nitride or nothing, it wrongly grew the conductor in 11 (4 with that crowding), and nothing in 14. With O₂ or O₃ as the only co-reactant, all 12 processes of Co, Cu, Ni and W really gave oxides, but it gave the metal in 7. It was off by a mean 122 K (23% of the absolute temperature; +89 K with its sign) in 11 lowest reported temperatures of growth, most of all on the nitrides, against 79 K for guessing their median. In 11 temperatures of decomposition, many only bounds and none on Cu or Ni, it was off by 264 K (51%; +264 K), or 135 K (26%; +84 K) with graphite, against 66 K. Those figures count as 650 °C the 2 that didn't grow below that, and the 7 that didn't decompose (1 with graphite)."], "members": [{"member": "Hf(CH3)2Cp2", "note": "None up to 923 K in RPBE. Perhaps lower in optB88-vdW. With shared crowding, 373 K. The precursor's carbon has no sink in the model's main runs, so any that stays shuts the face, and limits the growth by assumption. A lack of deposition by the precursor alone, or a window's upper end, is therefore no sign that it's stable. In the other limit, if its carbon can also become graphite with no barrier, which may be too easy, the precursor alone first goes on depositing at 575 °C in rev-vdW-DF2. Only bare C atoms and chains become graphite, so any other fragments can jam the face, and delay that by over 100 K."}, {"member": "Hf(CH3O)(MeCp)2(CH3)", "note": "None up to 923 K in RPBE. Perhaps lower in rev-vdW-DF2. With shared crowding, 373 K. The precursor's carbon has no sink in the model's main runs, so any that stays shuts the face, and limits the growth by assumption. A lack of deposition by the precursor alone, or a window's upper end, is therefore no sign that it's stable. In the other limit, if its carbon can also become graphite with no barrier, which may be too easy, the precursor alone first goes on depositing at 650 °C in rev-vdW-DF2. Only bare C atoms and chains become graphite, so any other fragments can jam the face, and delay that by over 100 K.", "optB88-vdW": 373.0}, {"member": "Hf(N(CH3)2)3Cp", "note": "None up to 923 K in RPBE. Perhaps lower in rev-vdW-DF2. The precursor's carbon has no sink in the model's main runs, so any that stays shuts the face, and limits the growth by assumption. A lack of deposition by the precursor alone, or a window's upper end, is therefore no sign that it's stable. In the other limit, if its carbon can also become graphite with no barrier, which may be too easy, the precursor alone first goes on depositing at 575 °C in rev-vdW-DF2. Only bare C atoms and chains become graphite, so any other fragments can jam the face, and delay that by over 100 K.", "r²SCAN+rVV10": 423.0}, {"member": "Hf(N(CH3)2)4", "note": "None up to 923 K in RPBE. Perhaps lower in rev-vdW-DF2, r²SCAN+rVV10 and optB88-vdW. With shared crowding, 473 K. Any metal from the precursor by itself grows at this compound face's rates, though it would soon cover the face, so such growth may be false. The precursor's carbon has no sink in the model's main runs, so any that stays shuts the face, and limits the growth by assumption. A lack of deposition by the precursor alone, or a window's upper end, is therefore no sign that it's stable. In the other limit, if its carbon can also become graphite with no barrier, which may be too easy, the precursor alone first goes on depositing at 250 °C in rev-vdW-DF2. Only bare C atoms and chains become graphite, so any other fragments can jam the face, and delay that by over 100 K."}, {"member": "HfCp2Cl2", "note": "Perhaps lower in r²SCAN+rVV10 and optB88-vdW. With shared crowding, 373 K. The precursor's carbon has no sink in the model's main runs, so any that stays shuts the face, and limits the growth by assumption. A lack of deposition by the precursor alone, or a window's upper end, is therefore no sign that it's stable. In the other limit, if its carbon can also become graphite with no barrier, which may be too easy, the precursor alone first goes on depositing at 575 °C in rev-vdW-DF2. Only bare C atoms and chains become graphite, so any other fragments can jam the face, and delay that by over 100 K.", "RPBE": 723.0}, {"member": "HfCpCl3", "note": "None up to 923 K in RPBE. Perhaps lower in rev-vdW-DF2, r²SCAN+rVV10 and optB88-vdW. The precursor's carbon has no sink in the model's main runs, so any that stays shuts the face, and limits the growth by assumption. A lack of deposition by the precursor alone, or a window's upper end, is therefore no sign that it's stable. In the other limit, if its carbon can also become graphite with no barrier, which may be too easy, the precursor alone first goes on depositing at 575 °C in rev-vdW-DF2. Only bare C atoms and chains become graphite, so any other fragments can jam the face, and delay that by over 100 K."}]}, {"quantity": "the lowest temperature at which the precursor by itself goes on depositing if its carbon can also become graphite with no barrier, in K", "methods_and_checks": ["Our own mean-field simulations of thermal ALD on one face of the film, every 25 °C from 50 to 650 °C, with rate constants from plane-wave DFT: rev-vdW-DF2's structures and vibrations, and each functional's single points. Doses are 10 Pa of the precursor for 2 s and 100 Pa of each co-reactant for 10 s. optB88-vdW is close kin to rev-vdW-DF2, and RPBE has no dispersion, which can give a molecule a false barrier to landing. The model has only the film's own surface and buries free carbon only where a quantity says so, so it can miss the decomposition that ends a real window. It assumes that by-products never return, so that an uphill cycle can run, that a dose of Si or B limits itself, and that just one layer of a compound film can react in a cycle, and mixes freely. It also assumes that H and a co-reactant's own species don't crowd the precursor's, though in DFT's layers they do. Many windows rest on that, so a note gives rev-vdW-DF2's value with shared crowding where it differs. Each cycle has its own list of steps, whose choice can change a carbon-bearing precursor's growth hundreds of times, and decide whether there is any. A full layer can jam, since a step's products need their whole size in it, which can give a false lack of growth. Growth can be very sensitive to those sizes: making one residue 7% smaller cut one cycle's a hundredfold, and giving fragments that differ only in H their own sizes, in place of one, moved some onsets by over 200 K, in several functionals alike. Growth counts as the film's where it's near its composition, the precursor doesn't go on depositing with its residues, and no one foreign solid stays favoured, with over one atom a nm² of its foreign elements on the face, through all the doses (in unlimited growth, the precursor's) of the last cycle, or of most of the last ones where they swing. One usually is after some dose, so a real film may be impure. Growth doesn't count as self-limited where a longer dose of the precursor, or of a co-reactant with Al or Zn, was found to raise the deposit steeply, to several layers. All four functionals put every checked deposition from a halide, a carbonyl or RuO4 too far uphill, by about half of its enthalpy's mean size, so a lack of growth, or etching, may be false even where they agree. This model missed our pass mark against published processes (70% of each outcome right, and temperatures within 50 K, better than guessing their median and 75% in order). So did an earlier version, whose cases guided its changes. It ran at its own doses, on flat faces, and is fitted to no case, but wasn't built blind to any. Growth counted, self-limited or not, at any temperature that the paper tried, unless one foreign solid stayed favoured. The figures are rev-vdW-DF2's. Its new cases are too few for a pass. Of 6 processes that grew the metal, it grew it in 3, but all of those are just old cases with one more dose. In 6 that grew an oxide or a nitride, it grew no metal, but nothing else either. For 7 precursors, its temperatures of decomposition were a mean 219 K from the published ones (42% of the absolute temperature; +162 K with its sign), or 120 K (23%; +40 K) if their carbon can become graphite, against 85 K for guessing their median. Many of the published ones are only upper bounds, and one is disputed. On the old cases, which are no test of the changes, it grew the metal in 19 of the 24 that did (RPBE in 4, and rev-vdW-DF2 in 2 if every adsorbate crowds every other), and wrongly in 3 of the 11 that didn't. It was off by 78 K (16%; +58 K) in 18 lowest reported temperatures of growth, against 47 K for guessing, and by 267 K (50%; +255 K) in 8 of decomposition, or 126 K (24%; +37 K) with graphite, against 86 K. Temperatures outside 50 to 650 °C count as those ends, and without graphite 9 of the 15 precursors didn't decompose below 650 °C. Most of the processes that grew the metal burn the ligands of Ru, Rh or Ir, and none confirms the model's growth from a chloride, or of a silicide or an aluminide. The model also missed our pass mark on published processes for Co, Cu, Ni, Pt, W and four nitrides, with no silicide or aluminide among them. They were listed beforehand, but the model was then changed after runs on closely related cycles, and a few weren't calculated. In rev-vdW-DF2 it grew the metal in 13 of 15 that did (7 if every adsorbate crowds every other, and 4 in RPBE), though two of those were only a Cu precursor's own decomposition. The count stayed at 13 until more of nitrogen's steps were added, which made it 14, but that came after these results had been seen, so the gain is no test. It grew the metal in just 2 of 12 more that had been set aside as poorer tests. It grew a conducting nitride in 2 of 10 that did, and only from 450 °C. Of 28 that gave an oxide, another nitride or nothing, it wrongly grew the conductor in 11 (4 with that crowding), and nothing in 14. With O₂ or O₃ as the only co-reactant, all 12 processes of Co, Cu, Ni and W really gave oxides, but it gave the metal in 7. It was off by a mean 122 K (23% of the absolute temperature; +89 K with its sign) in 11 lowest reported temperatures of growth, most of all on the nitrides, against 79 K for guessing their median. In 11 temperatures of decomposition, many only bounds and none on Cu or Ni, it was off by 264 K (51%; +264 K), or 135 K (26%; +84 K) with graphite, against 66 K. Those figures count as 650 °C the 2 that didn't grow below that, and the 7 that didn't decompose (1 with graphite)."], "members": [{"member": "Hf(CH3)2Cp2", "note": "No temperature can be given in r²SCAN+rVV10 and RPBE. With shared crowding, 873 K. The precursor's carbon has no sink in the model's main runs, so any that stays shuts the face, and limits the growth by assumption. A lack of deposition by the precursor alone, or a window's upper end, is therefore no sign that it's stable. In the other limit, if its carbon can also become graphite with no barrier, which may be too easy, the precursor alone first goes on depositing at 575 °C in rev-vdW-DF2. Only bare C atoms and chains become graphite, so any other fragments can jam the face, and delay that by over 100 K.", "rev-vdW-DF2": 848.0, "optB88-vdW": 823.0}, {"member": "Hf(CH3O)(MeCp)2(CH3)", "note": "No temperature can be given in r²SCAN+rVV10 and RPBE. The precursor's carbon has no sink in the model's main runs, so any that stays shuts the face, and limits the growth by assumption. A lack of deposition by the precursor alone, or a window's upper end, is therefore no sign that it's stable. In the other limit, if its carbon can also become graphite with no barrier, which may be too easy, the precursor alone first goes on depositing at 650 °C in rev-vdW-DF2. Only bare C atoms and chains become graphite, so any other fragments can jam the face, and delay that by over 100 K.", "rev-vdW-DF2": 923.0, "optB88-vdW": 898.0}, {"member": "Hf(N(CH3)2)3Cp", "note": "No temperature can be given in RPBE. The precursor's carbon has no sink in the model's main runs, so any that stays shuts the face, and limits the growth by assumption. A lack of deposition by the precursor alone, or a window's upper end, is therefore no sign that it's stable. In the other limit, if its carbon can also become graphite with no barrier, which may be too easy, the precursor alone first goes on depositing at 575 °C in rev-vdW-DF2. Only bare C atoms and chains become graphite, so any other fragments can jam the face, and delay that by over 100 K.", "rev-vdW-DF2": 848.0, "r²SCAN+rVV10": 923.0, "optB88-vdW": 798.0}, {"member": "Hf(N(CH3)2)4", "note": "No temperature can be given in RPBE. With shared crowding, 548 K. Any metal from the precursor by itself grows at this compound face's rates, though it would soon cover the face, so such growth may be false. The precursor's carbon has no sink in the model's main runs, so any that stays shuts the face, and limits the growth by assumption. A lack of deposition by the precursor alone, or a window's upper end, is therefore no sign that it's stable. In the other limit, if its carbon can also become graphite with no barrier, which may be too easy, the precursor alone first goes on depositing at 250 °C in rev-vdW-DF2. Only bare C atoms and chains become graphite, so any other fragments can jam the face, and delay that by over 100 K.", "rev-vdW-DF2": 523.0, "r²SCAN+rVV10": 623.0, "optB88-vdW": 548.0}, {"member": "HfCp2Cl2", "note": "No temperature can be given in r²SCAN+rVV10. With shared crowding, 798 K. The precursor's carbon has no sink in the model's main runs, so any that stays shuts the face, and limits the growth by assumption. A lack of deposition by the precursor alone, or a window's upper end, is therefore no sign that it's stable. In the other limit, if its carbon can also become graphite with no barrier, which may be too easy, the precursor alone first goes on depositing at 575 °C in rev-vdW-DF2. Only bare C atoms and chains become graphite, so any other fragments can jam the face, and delay that by over 100 K.", "rev-vdW-DF2": 848.0, "optB88-vdW": 748.0, "RPBE": 823.0}, {"member": "HfCpCl3", "note": "No temperature can be given in r²SCAN+rVV10 and RPBE. The precursor's carbon has no sink in the model's main runs, so any that stays shuts the face, and limits the growth by assumption. A lack of deposition by the precursor alone, or a window's upper end, is therefore no sign that it's stable. In the other limit, if its carbon can also become graphite with no barrier, which may be too easy, the precursor alone first goes on depositing at 575 °C in rev-vdW-DF2. Only bare C atoms and chains become graphite, so any other fragments can jam the face, and delay that by over 100 K.", "rev-vdW-DF2": 848.0, "optB88-vdW": 798.0}], "agreement": {"margin": 25.0, "all methods but RPBE": {"on_each_member's_sign": {"agree": 6, "disagree": 0}, "on_each_pair's_order": {"agree": 9, "disagree": 0, "too_close_to_tell": 6}}, "all methods": {"on_each_member's_sign": {"agree": 6, "disagree": 0}, "on_each_pair's_order": {"agree": 9, "disagree": 0, "too_close_to_tell": 6}}, "optB88-vdW against rev-vdW-DF2": {"on_each_member's_sign": {"agree": 6, "disagree": 0}, "on_each_pair's_order": {"agree": 9, "disagree": 0, "too_close_to_tell": 6}, "mean_difference": -37.5, "mean_absolute_difference_as_percent_of_the_mean_size": 5.7, "mean_absolute_difference_in_changes_between_members_as_percent_of_their_mean_size": 36.2}, "r²SCAN+rVV10 against rev-vdW-DF2": {"on_each_member's_sign": {"agree": 2, "disagree": 0}, "on_each_pair's_order": {"agree": 1, "disagree": 0}, "mean_difference": 87.5, "mean_absolute_difference_as_percent_of_the_mean_size": 12.8, "mean_absolute_difference_in_changes_between_members_as_percent_of_their_mean_size": 7.7}}}, {"quantity": "the width of the film's window of self-limited growth up to 400 °C, in K (25 for each temperature in it)", "methods_and_checks": ["Our own mean-field simulations of thermal ALD on one face of the film, every 25 °C from 50 to 650 °C, with rate constants from plane-wave DFT: rev-vdW-DF2's structures and vibrations, and each functional's single points. Doses are 10 Pa of the precursor for 2 s and 100 Pa of each co-reactant for 10 s. optB88-vdW is close kin to rev-vdW-DF2, and RPBE has no dispersion, which can give a molecule a false barrier to landing. The model has only the film's own surface and buries free carbon only where a quantity says so, so it can miss the decomposition that ends a real window. It assumes that by-products never return, so that an uphill cycle can run, that a dose of Si or B limits itself, and that just one layer of a compound film can react in a cycle, and mixes freely. It also assumes that H and a co-reactant's own species don't crowd the precursor's, though in DFT's layers they do. Many windows rest on that, so a note gives rev-vdW-DF2's value with shared crowding where it differs. Each cycle has its own list of steps, whose choice can change a carbon-bearing precursor's growth hundreds of times, and decide whether there is any. A full layer can jam, since a step's products need their whole size in it, which can give a false lack of growth. Growth can be very sensitive to those sizes: making one residue 7% smaller cut one cycle's a hundredfold, and giving fragments that differ only in H their own sizes, in place of one, moved some onsets by over 200 K, in several functionals alike. Growth counts as the film's where it's near its composition, the precursor doesn't go on depositing with its residues, and no one foreign solid stays favoured, with over one atom a nm² of its foreign elements on the face, through all the doses (in unlimited growth, the precursor's) of the last cycle, or of most of the last ones where they swing. One usually is after some dose, so a real film may be impure. Growth doesn't count as self-limited where a longer dose of the precursor, or of a co-reactant with Al or Zn, was found to raise the deposit steeply, to several layers. All four functionals put every checked deposition from a halide, a carbonyl or RuO4 too far uphill, by about half of its enthalpy's mean size, so a lack of growth, or etching, may be false even where they agree. This model missed our pass mark against published processes (70% of each outcome right, and temperatures within 50 K, better than guessing their median and 75% in order). So did an earlier version, whose cases guided its changes. It ran at its own doses, on flat faces, and is fitted to no case, but wasn't built blind to any. Growth counted, self-limited or not, at any temperature that the paper tried, unless one foreign solid stayed favoured. The figures are rev-vdW-DF2's. Its new cases are too few for a pass. Of 6 processes that grew the metal, it grew it in 3, but all of those are just old cases with one more dose. In 6 that grew an oxide or a nitride, it grew no metal, but nothing else either. For 7 precursors, its temperatures of decomposition were a mean 219 K from the published ones (42% of the absolute temperature; +162 K with its sign), or 120 K (23%; +40 K) if their carbon can become graphite, against 85 K for guessing their median. Many of the published ones are only upper bounds, and one is disputed. On the old cases, which are no test of the changes, it grew the metal in 19 of the 24 that did (RPBE in 4, and rev-vdW-DF2 in 2 if every adsorbate crowds every other), and wrongly in 3 of the 11 that didn't. It was off by 78 K (16%; +58 K) in 18 lowest reported temperatures of growth, against 47 K for guessing, and by 267 K (50%; +255 K) in 8 of decomposition, or 126 K (24%; +37 K) with graphite, against 86 K. Temperatures outside 50 to 650 °C count as those ends, and without graphite 9 of the 15 precursors didn't decompose below 650 °C. Most of the processes that grew the metal burn the ligands of Ru, Rh or Ir, and none confirms the model's growth from a chloride, or of a silicide or an aluminide. The model also missed our pass mark on published processes for Co, Cu, Ni, Pt, W and four nitrides, with no silicide or aluminide among them. They were listed beforehand, but the model was then changed after runs on closely related cycles, and a few weren't calculated. In rev-vdW-DF2 it grew the metal in 13 of 15 that did (7 if every adsorbate crowds every other, and 4 in RPBE), though two of those were only a Cu precursor's own decomposition. The count stayed at 13 until more of nitrogen's steps were added, which made it 14, but that came after these results had been seen, so the gain is no test. It grew the metal in just 2 of 12 more that had been set aside as poorer tests. It grew a conducting nitride in 2 of 10 that did, and only from 450 °C. Of 28 that gave an oxide, another nitride or nothing, it wrongly grew the conductor in 11 (4 with that crowding), and nothing in 14. With O₂ or O₃ as the only co-reactant, all 12 processes of Co, Cu, Ni and W really gave oxides, but it gave the metal in 7. It was off by a mean 122 K (23% of the absolute temperature; +89 K with its sign) in 11 lowest reported temperatures of growth, most of all on the nitrides, against 79 K for guessing their median. In 11 temperatures of decomposition, many only bounds and none on Cu or Ni, it was off by 264 K (51%; +264 K), or 135 K (26%; +84 K) with graphite, against 66 K. Those figures count as 650 °C the 2 that didn't grow below that, and the 7 that didn't decompose (1 with graphite)."], "members": [{"member": "Hf(CH3)2Cp2", "note": "The precursor's carbon has no sink in the model's main runs, so any that stays shuts the face, and limits the growth by assumption. A lack of deposition by the precursor alone, or a window's upper end, is therefore no sign that it's stable. In the other limit, if its carbon can also become graphite with no barrier, which may be too easy, the precursor alone first goes on depositing at 575 °C in rev-vdW-DF2. Only bare C atoms and chains become graphite, so any other fragments can jam the face, and delay that by over 100 K.", "rev-vdW-DF2": 0.0, "r²SCAN+rVV10": 0.0, "optB88-vdW": 0.0, "RPBE": 0.0}, {"member": "Hf(CH3O)(MeCp)2(CH3)", "note": "The precursor's carbon has no sink in the model's main runs, so any that stays shuts the face, and limits the growth by assumption. A lack of deposition by the precursor alone, or a window's upper end, is therefore no sign that it's stable. In the other limit, if its carbon can also become graphite with no barrier, which may be too easy, the precursor alone first goes on depositing at 650 °C in rev-vdW-DF2. Only bare C atoms and chains become graphite, so any other fragments can jam the face, and delay that by over 100 K.", "rev-vdW-DF2": 0.0, "r²SCAN+rVV10": 0.0, "optB88-vdW": 0.0, "RPBE": 0.0}, {"member": "Hf(N(CH3)2)3Cp", "note": "The precursor's carbon has no sink in the model's main runs, so any that stays shuts the face, and limits the growth by assumption. A lack of deposition by the precursor alone, or a window's upper end, is therefore no sign that it's stable. In the other limit, if its carbon can also become graphite with no barrier, which may be too easy, the precursor alone first goes on depositing at 575 °C in rev-vdW-DF2. Only bare C atoms and chains become graphite, so any other fragments can jam the face, and delay that by over 100 K.", "rev-vdW-DF2": 0.0, "r²SCAN+rVV10": 0.0, "optB88-vdW": 0.0, "RPBE": 0.0}, {"member": "Hf(N(CH3)2)4", "note": "Any metal from the precursor by itself grows at this compound face's rates, though it would soon cover the face, so such growth may be false. The precursor's carbon has no sink in the model's main runs, so any that stays shuts the face, and limits the growth by assumption. A lack of deposition by the precursor alone, or a window's upper end, is therefore no sign that it's stable. In the other limit, if its carbon can also become graphite with no barrier, which may be too easy, the precursor alone first goes on depositing at 250 °C in rev-vdW-DF2. Only bare C atoms and chains become graphite, so any other fragments can jam the face, and delay that by over 100 K.", "rev-vdW-DF2": 0.0, "r²SCAN+rVV10": 0.0, "optB88-vdW": 0.0, "RPBE": 0.0}, {"member": "HfBr4", "rev-vdW-DF2": 0.0, "r²SCAN+rVV10": 0.0, "optB88-vdW": 0.0, "RPBE": 0.0}, {"member": "HfCl4", "rev-vdW-DF2": 0.0, "r²SCAN+rVV10": 0.0, "optB88-vdW": 0.0, "RPBE": 0.0}, {"member": "HfCp2Cl2", "note": "The precursor's carbon has no sink in the model's main runs, so any that stays shuts the face, and limits the growth by assumption. A lack of deposition by the precursor alone, or a window's upper end, is therefore no sign that it's stable. In the other limit, if its carbon can also become graphite with no barrier, which may be too easy, the precursor alone first goes on depositing at 575 °C in rev-vdW-DF2. Only bare C atoms and chains become graphite, so any other fragments can jam the face, and delay that by over 100 K.", "rev-vdW-DF2": 0.0, "r²SCAN+rVV10": 0.0, "optB88-vdW": 0.0, "RPBE": 0.0}, {"member": "HfCpCl3", "note": "The precursor's carbon has no sink in the model's main runs, so any that stays shuts the face, and limits the growth by assumption. A lack of deposition by the precursor alone, or a window's upper end, is therefore no sign that it's stable. In the other limit, if its carbon can also become graphite with no barrier, which may be too easy, the precursor alone first goes on depositing at 575 °C in rev-vdW-DF2. Only bare C atoms and chains become graphite, so any other fragments can jam the face, and delay that by over 100 K.", "rev-vdW-DF2": 0.0, "r²SCAN+rVV10": 0.0, "optB88-vdW": 0.0, "RPBE": 0.0}, {"member": "HfF4", "note": "HfF3 leaves as fast as its vapour pressure in the model allows at 575 °C in r²SCAN+rVV10. That rate is an upper bound, and the pressure can be several powers of ten off, so any etching, onset or end of growth there is unsure. In rev-vdW-DF2 HfF4's dose is over 10,000 times its vapour pressure at 50 to 225 °C, so it would probably just condense there. The model doesn't let it, so any growth there may be false.", "rev-vdW-DF2": 0.0, "r²SCAN+rVV10": 0.0, "optB88-vdW": 0.0, "RPBE": 0.0}, {"member": "HfI4", "rev-vdW-DF2": 0.0, "r²SCAN+rVV10": 0.0, "optB88-vdW": 0.0, "RPBE": 0.0}], "agreement": {"margin": 25.0, "all methods but RPBE": {"on_each_member's_sign": {"agree": 0, "disagree": 0, "too_close_to_tell": 10}, "on_each_pair's_order": {"agree": 0, "disagree": 0, "too_close_to_tell": 45}}, "all methods": {"on_each_member's_sign": {"agree": 0, "disagree": 0, "too_close_to_tell": 10}, "on_each_pair's_order": {"agree": 0, "disagree": 0, "too_close_to_tell": 45}}, "r²SCAN+rVV10 against rev-vdW-DF2": {"on_each_member's_sign": {"agree": 0, "disagree": 0, "too_close_to_tell": 10}, "on_each_pair's_order": {"agree": 0, "disagree": 0, "too_close_to_tell": 45}, "mean_difference": 0.0, "mean_absolute_difference_as_percent_of_the_mean_size": null, "mean_absolute_difference_in_changes_between_members_as_percent_of_their_mean_size": null}, "optB88-vdW against rev-vdW-DF2": {"on_each_member's_sign": {"agree": 0, "disagree": 0, "too_close_to_tell": 10}, "on_each_pair's_order": {"agree": 0, "disagree": 0, "too_close_to_tell": 45}, "mean_difference": 0.0, "mean_absolute_difference_as_percent_of_the_mean_size": null, "mean_absolute_difference_in_changes_between_members_as_percent_of_their_mean_size": null}, "RPBE against rev-vdW-DF2": {"on_each_member's_sign": {"agree": 0, "disagree": 0, "too_close_to_tell": 10}, "on_each_pair's_order": {"agree": 0, "disagree": 0, "too_close_to_tell": 45}, "mean_difference": 0.0, "mean_absolute_difference_as_percent_of_the_mean_size": null, "mean_absolute_difference_in_changes_between_members_as_percent_of_their_mean_size": null}}}]}